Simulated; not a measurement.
{"formula": "Ag3Mg2SbO6", "space_group": "P3_112", "property": "Bader charges", "method": {"name": "r²SCAN, with Bader's analysis of the density", "program": "our DFT code", "known_error": "In our tests on over 100 crystals, our DFT code's and VASP's mean charges of an element differed by 0.01 e in the median, and by about 0.3 e at most, in perchlorates, where our DFT code's match a calculation with all the electrons."}, "notes": ["A Bader charge is not an oxidation state: in a salt it's usually smaller, and in an alloy it also counts how the atoms share the space.", "Our own script averages the atoms' charges, and gives any maximum of the density on a bond between two like atoms of a non-metal or metalloid to those atoms.", "The values leave out spin–orbit coupling.", "The remaining notes are on the crystal's structure and ground state.", "r²SCAN puts Cu's and Ag's filled d levels too high, so such a compound's gap is typically 0.8 to 1.5 eV too narrow, and can close."], "values": {"mean_charges_e": {"Ag": 0.52, "Mg": 1.76, "Sb": 3.02, "O": -1.35}, "mean_basin_volumes_Å3": {"Ag": 19.0, "Mg": 4.6, "Sb": 9.0, "O": 13.3}}, "structure": {"cell": {"a": 5.356, "c": 18.71}, "sites": [["Ag", "3a", 0.107, 0.893, "1/3"], ["Ag", "3a", 0.4441, 0.5559, "1/3"], ["Ag", "3a", 0.7813, 0.2187, "1/3"], ["Mg", "3b", 0.4451, 0.5549, "5/6"], ["Mg", "3b", 0.7784, 0.2216, "5/6"], ["Sb", "3b", 0.1118, 0.8882, "5/6"], ["O", "6c", 0.0957, 0.2079, 0.5549], ["O", "6c", 0.1118, 0.5424, 0.1117], ["O", "6c", 0.4314, 0.2074, 0.8883]], "relaxed_in": "r²SCAN", "starting_structure": "a guess, made by putting other elements into another crystal's structure, and relaxing or resizing it with learned potentials"}, "ground_state": {"method": "r²SCAN", "program": "our DFT code", "energy_above_hull_meV_per_atom": 0, "magnetic_order": "none"}, "run_times": {"this_property": ["Our DFT code, r²SCAN single point with Bader charges (36 atoms, 98 k-points): 20 s on 16 vCPUs (AMD EPYC)."]}}